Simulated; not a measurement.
{"film": "amorphous In–Si–Zn oxide (In:Si:Zn = 3:1:2)", "defect": "an oxygen vacancy", "series": "Oxygen vacancies in amorphous In–Si–Zn oxide (In:Si:Zn = 3:1:2), from site to site", "method": "Plane-wave PAW DFT in our DFT code, at the one k-point (¼, ¼, ¼) and at the film's own fixed lattice. r²SCAN found the structures, with the middle of a smooth cutoff at 330 eV in the searches and then at 540 eV. HSE06, DD-PBE0 and HISS are single points at those structures, at 510 eV. DD-PBE0 has 1/ε∞ = 0.282 of exact exchange, by the film's calculated ε∞, and HISS is a double range-separated hybrid. An even number of electrons was relaxed without spin, and then tested for a lower magnetic state in r²SCAN, but in the hybrids only at saddles with a narrow gap. \"HSE06, relaxed\" is no single point, but has each structure converged again in HSE06. At each charge DFT relaxed starting structures about the site, and for a full shell that stayed there a learned potential proposed more. The lowest form at the site was taken, which needn't be the lowest in the cell. Where hops were searched, it then settled, step by step, into any lower minimum that it reaches with its electrons kept, either over less than 0.2 eV or, if that minimum is no hop away, by a way no higher than its lowest hop. Values are for the settled form unless they say otherwise. A vacancy lies at that O site of the perfect film which is left over when all O are matched to those by the least movement, so it can move while trapped electrons stay on some of the same metals. An ionised one often settles at another site, and its main level then includes that move. Annealing, which wasn't done, would let an ionised one find lower sites and the glass close up further about it, and so raise its levels. Where no other start held two electrons, some moved metals or an O by 1 to 3 Å to make room for them, and how fast such a form arises is unknown. A hop moves an O or H by over 1.5 Å to another site, or changes what an H is bonded to. It keeps any trapped electrons at every minimum and saddle on its way, and in r²SCAN has a barrier back of at least 0.15 eV. Its barrier is r²SCAN's highest saddle over the start, with no zero-point energy or correction for images. Where it has several, those within 0.1 eV of that one were tested too, and some lower ones, as where its prefactor is large. Its rate adds the waiting time over any of them that lengthens the wait by a quarter or more in some method. An untested one may still be the slowest. A rate is along that one way, and counts no time in any minimum but the start. A hop's end may fall further. A single hop may be undone, so these aren't the activation energies of diffusion. Climbing-image nudged elastic bands (NEBs) ran towards the likeliest neighbouring minima. A saddle was sought at each hump, and any that converged was relaxed down both sides, until saddles, or NEBs with no hump, joined the two ends, or a few rounds had run. The lowest hops found are given, with each sort of end in turn. Rates are from harmonic transition-state theory with quantum modes and no thermal expansion, times Skodje and Truhlar's tunnelling factor for a parabolic barrier. A prefactor is one saddle's rate divided by exp(−barrier/kT), so it includes the zero-point energy, which the barrier leaves out. Every method's rate has r²SCAN's prefactor, in which any other mode within 15 cm⁻¹ of zero counts as 15. The modes are the whole cell's, at the lower cutoff. Structures and charges are r²SCAN's. A metal counts as bonded to O and to H within 2.65 and 2.45 Å for In, 2.15 and 1.95 Å for Si and 2.5 and 2.25 Å for Zn. A bond to O is broken or made if it passes that by 0.15 Å on both sides. Coordinates are in Å from the O, the vacant site, the H or the middle of two H.", "film's_making": "The film is modelled by 6 cubic and periodic cells of 145 atoms, with no surface and no hydrogen of their own. They're fully oxidised (In at +3, Si at +4, Zn at +2), so no cation dopes them, and they have no carriers. A learned potential cooled each from a melt, at 30 K/ps from 1,900 to 700 K, at no pressure. Its cations began mixed at random, and cells so small can't show whether they would separate. r²SCAN relaxed the cells to zero pressure, though a cube keeps a shear stress, mostly of 1 to 2 GPa, and aged them: it put a vacancy (neutral, and +2) or a proton at each O, or a hydride beside each metal atom, relaxed, undid that and relaxed again, and kept forms that were over 0.04 eV lower with no O–O or metal–metal bond. A wider search can still find lower ones. A sputtered or ALD film isn't made so, and its structure may differ.", "known_errors": "A random sample of defects was repeated, across some tens of amorphous oxides of In or Sn with various other cations. At the same structures, 55 r²SCAN barriers differed in VASP by 0.04 eV (root mean square; 5% of their mean). Against the RPA at the same structures, 227 barriers differed by 14% of their mean in r²SCAN, 8% in HSE06, 7% in DD-PBE0 and 18% in HISS (root mean squares). On average r²SCAN's were 7% lower, and HISS's 7% higher. The following tests are of the same methods in amorphous In–Ga–Zn oxides, and not in this film. At 34 sites r²SCAN's search was repeated with twice the effort and another seed. Of their 50 lowest barriers, 37 stayed within 0.05 eV. The rest moved by a median of 24%, and three several-fold, mostly as the defect began in another form. At the full cutoff and with opposite finite differences, 12 hops' r²SCAN prefactors moved by 0.08 of a decade (root mean square; 20%), but the harmonic approximation itself wasn't tested. Converged again in cells eight times as large, in r²SCAN at the lower cutoff, 61 barriers moved by 0.10 eV (root mean square; 12% of their mean), and most where the defect rearranges the film widely. Nine more had saddles whose filled level lay over r²SCAN's conduction edge or within 0.3 eV of it, and at least four of those ionised. Even with their electrons kept at the defect, the nine fell by 25% on average (17% in HSE06 at those structures), and two by over 75%. ", "lab_check": "Nothing that this method gives for defects in this film has been checked against measurements. Against six measured amorphous oxides with Sn or Mg, HSE06's gaps were on average 31% too narrow, and HISS's and DD-PBE0's 12 and 15% off (root mean squares). What follows is of the same method in oxides of In, Ga and Zn alone. We found no measured barrier or rate that is known to be this defect's, so these values are unchecked. Models of films' anneals and transistors' drift that were built on like calculations have missed their tests against measurements.", "cell": {"atoms": "In30 Si10 Zn20 O85", "side_Å": 12.23, "film's_density_g/cm³": 5.81}, "site": "cell 5, site 71 (In2Zn), an O that was chosen at random, apart from its cell's others, but its defect then led to a lower form of the cell, in which it needn't be a typical one", "charges": [{"charge": "+2", "start": {"vacant_O_site_in_the_perfect_film,_which_isn't_the_chosen_one": {"its_metals_(and_how_many_O_each_has)": "Zn at 2.00 Å (4 O), In at 2.16 Å (5 O), In at 2.25 Å (5 O), In at 2.34 Å (7 O)", "Bader_charge_e": -1.28, "electron's_potential_energy_over_the_mean_at_O_eV": 0.56}}, "search": "19 relaxations at neighbouring places, 28 NEBs and 24 saddles", "hops": [{"hop": "the vacancy moves", "saddles_on_the_way": 2, "at_the_highest": "a rearrangement on the way", "film's_change": {"furthest_move": "O by 1.70 Å", "move_over_0.5_Å": "6 O", "bonds_broken": "3 In–O and 1 Zn–O", "bonds_made": "3 In–O and 3 Zn–O"}, "saddle": {"its_unstable_mode_moves_most": "O", "moving_O's_metals": "Zn at 1.98 Å (4 O), In at 2.11 Å (5 O), In at 2.13 Å (5 O)", "atoms_within_3.5_Å_of_the_moving_O_xyz": "O 0.00 0.00 0.00; Zn 1.27 -1.52 0.14; In -1.85 0.29 -0.96; In 0.98 1.40 1.27; O 0.09 -2.26 1.65; O 1.37 -1.67 -1.81; Zn 1.32 0.19 -2.50; O -0.73 -0.18 -2.79; O -0.59 1.07 2.68; O 0.85 2.86 -0.18; O -2.22 2.19 -0.21; O 2.80 0.38 1.59", "imaginary_wavenumber_cm⁻¹": 43}, "end": {"metals_about_the_emptied_site": "In3Zn"}, "end_over_the_start_eV": {"r²SCAN": 0.33, "HSE06": 0.44, "DD-PBE0": 0.47, "HISS": 0.6, "HSE06, relaxed": 0.44}, "barrier_eV": {"r²SCAN": 0.54, "HSE06": 0.65, "DD-PBE0": 0.68, "HISS": 0.8}, "barrier's_range_across_methods": {"eV": 0.26, "percent_of_their_mean": 39}, "zero-point_change_eV": -0.06, "other_saddles_that_slow_it": [{"over_r²SCAN's_highest_eV": {"r²SCAN": -0.02, "HSE06": -0.03, "DD-PBE0": -0.03, "HISS": -0.03}, "imaginary_wavenumber_cm⁻¹": 107, "zero-point_change_eV": -0.06, "prefactor_THz": {"100 °C": 33.0, "250 °C": 28.0, "400 °C": 26.0}}], "rates": {"100 °C": {"prefactor_THz": 33.0, "log10_of_the_rate_per_second": {"r²SCAN": 6.0, "HSE06": 4.6, "DD-PBE0": 4.2, "HISS": 2.6}, "range_in_decades": 3.4}, "250 °C": {"prefactor_THz": 27.0, "log10_of_the_rate_per_second": {"r²SCAN": 8.0, "HSE06": 7.0, "DD-PBE0": 6.7, "HISS": 5.6}, "range_in_decades": 2.5}, "400 °C": {"prefactor_THz": 25.0, "log10_of_the_rate_per_second": {"r²SCAN": 9.1, "HSE06": 8.3, "DD-PBE0": 8.1, "HISS": 7.2}, "range_in_decades": 1.9}}, "notes": ["At the saddle, relaxing in HSE06 led to another structure, with a move of 0.7 Å, so that has no value.", "Its rates count the other saddle given too, while the barrier and the prefactor beside them are those of r²SCAN's highest alone. A height over it is from single points at both saddles, as the search left them, with spin tested only at a narrow gap."]}, {"hop": "the vacancy moves", "saddles_on_the_way": 2, "film's_change": {"furthest_move": "O by 2.46 Å", "move_over_0.5_Å": "4 O", "bonds_broken": "2 In–O and 3 Zn–O", "bonds_made": "3 In–O and 2 Zn–O"}, "saddle": {"its_unstable_mode_moves_most": "O", "moving_O's_metals": "In at 2.03 Å (4 O), In at 2.06 Å (5 O), Zn at 2.39 Å (4 O), In at 2.64 Å (5 O)", "atoms_within_3.5_Å_of_the_moving_O_xyz": "O 0.00 0.00 0.00; In -1.89 -0.75 0.08; In 0.88 1.17 -1.46; Zn -0.03 1.91 1.44; In 1.25 -2.02 -1.15; O 1.32 2.58 0.21; O 1.55 -0.47 -2.50; O -0.29 0.78 2.89; O -1.91 -1.97 -1.55; O -1.22 0.29 -3.19; O -2.41 -1.56 1.89; O 2.12 -1.43 2.31", "imaginary_wavenumber_cm⁻¹": 131}, "end": {"metals_about_the_emptied_site": "In3"}, "end_over_the_start_eV": {"r²SCAN": 0.53, "HSE06": 0.54, "DD-PBE0": 0.54, "HISS": 0.56, "HSE06, relaxed": 0.54}, "barrier_eV": {"r²SCAN": 0.77, "HSE06": 0.83, "DD-PBE0": 0.84, "HISS": 0.91, "HSE06, relaxed": 0.84}, "barrier's_range_across_methods": {"eV": 0.14, "percent_of_their_mean": 17}, "zero-point_change_eV": -0.03, "other_saddles_that_slow_it": [{"over_r²SCAN's_highest_eV": {"r²SCAN": -0.12, "HSE06": -0.08, "DD-PBE0": -0.08, "HISS": -0.04}, "imaginary_wavenumber_cm⁻¹": 84, "zero-point_change_eV": -0.04, "prefactor_THz": {"100 °C": 17.0, "250 °C": 15.0, "400 °C": 14.0}}], "rates": {"100 °C": {"prefactor_THz": 35.0, "log10_of_the_rate_per_second": {"r²SCAN": 3.1, "HSE06": 2.3, "DD-PBE0": 2.1, "HISS": 1.1, "HSE06, relaxed": 2.2}, "range_in_decades": 2.0}, "250 °C": {"prefactor_THz": 33.0, "log10_of_the_rate_per_second": {"r²SCAN": 6.0, "HSE06": 5.4, "DD-PBE0": 5.3, "HISS": 4.5, "HSE06, relaxed": 5.3}, "range_in_decades": 1.5}, "400 °C": {"prefactor_THz": 32.0, "log10_of_the_rate_per_second": {"r²SCAN": 7.6, "HSE06": 7.1, "DD-PBE0": 7.0, "HISS": 6.4, "HSE06, relaxed": 7.1}, "range_in_decades": 1.3}}, "notes": ["Its rates count the other saddle given too, while the barrier and the prefactor beside them are those of r²SCAN's highest alone. A height over it is from single points at both saddles, as the search left them, with spin tested only at a narrow gap. Relaxed HSE06 takes HSE06's."]}, {"hop": "the vacancy moves", "saddles_on_the_way": 3, "at_the_highest": "a rearrangement on the way", "film's_change": {"furthest_move": "O by 2.67 Å", "move_over_0.5_Å": "9 O and 1 Si", "bonds_broken": "3 In–O and 2 Zn–O", "bonds_made": "7 In–O and 2 Zn–O"}, "saddle": {"its_unstable_mode_moves_most": "O", "moving_O's_metals": "In at 1.98 Å (5 O), In at 2.06 Å (6 O), In at 2.11 Å (5 O)", "atoms_within_3.5_Å_of_the_moving_O_xyz": "O 0.00 0.00 0.00; In 1.86 -0.68 0.00; In -1.49 1.10 0.90; In -0.79 -0.44 -1.90; O -2.51 -0.38 -0.43; O 1.20 -1.10 -2.06; O -1.23 2.35 -0.79; O 1.90 0.32 2.00; O -1.44 -0.54 2.39; In -2.29 -1.99 0.93; O -0.16 2.34 2.28; O -1.09 -3.22 -0.32", "imaginary_wavenumber_cm⁻¹": 59}, "end": {"metals_about_the_emptied_site": "InZn3"}, "end_over_the_start_eV": {"r²SCAN": 0.6, "HSE06": 0.76, "DD-PBE0": 0.82, "HISS": 1.05, "HSE06, relaxed": 0.77}, "barrier_eV": {"r²SCAN": 0.79, "HSE06": 0.93, "DD-PBE0": 0.98, "HISS": 1.18}, "barrier's_range_across_methods": {"eV": 0.38, "percent_of_their_mean": 40}, "zero-point_change_eV": -0.08, "rates": {"100 °C": {"prefactor_THz": 47.0, "log10_of_the_rate_per_second": {"r²SCAN": 2.9, "HSE06": 1.1, "DD-PBE0": 0.4, "HISS": -2.2}, "range_in_decades": 5.2}, "250 °C": {"prefactor_THz": 35.0, "log10_of_the_rate_per_second": {"r²SCAN": 5.9, "HSE06": 4.6, "DD-PBE0": 4.1, "HISS": 2.2}, "range_in_decades": 3.7}, "400 °C": {"prefactor_THz": 31.0, "log10_of_the_rate_per_second": {"r²SCAN": 7.5, "HSE06": 6.5, "DD-PBE0": 6.1, "HISS": 4.7}, "range_in_decades": 2.9}}, "notes": ["At the saddle, a run in relaxed HSE06 failed."]}]}, {"charge": "0", "start": {"vacant_O_site_in_the_perfect_film": {"its_metals_(and_how_many_O_each_has)": "Zn at 1.88 Å (4 O), In at 2.06 Å (5 O), In at 2.09 Å (6 O)", "Bader_charge_e": -1.25, "electron's_potential_energy_over_the_mean_at_O_eV": 0.6}, "trapped_electrons": {"of_the_highest_filled_level": "In with 4 O has 19% (and gains 0.65 e), Zn with 3 O has 14% (and gains 0.31 e)", "closest_of_those_metals": "In–Zn at 2.86 Å, against 3.44 in the perfect film"}}, "search": "13 relaxations at neighbouring places, 11 NEBs and 12 saddles", "ionising": "It can give electrons to the conduction band. In r²SCAN the lowest such way found has its top 0.44 eV over the start. That is only an upper bound, and has no rate, since the band lies well over its true edge at this k-point. That way is lower than any hop that was found at this charge, so in r²SCAN it would probably ionise first.", "hops": [{"hop": "the vacancy moves", "saddles_on_the_way": 1, "film's_change": {"furthest_move": "O by 2.63 Å", "move_over_0.5_Å": "3 O and 1 In", "bonds_broken": "3 In–O and 1 Si–O", "bonds_made": "1 In–O and 2 Zn–O"}, "saddle": {"its_unstable_mode_moves_most": "O", "moving_O's_metals": "Zn at 2.12 Å (4 O), In at 2.16 Å (5 O), In at 2.29 Å (4 O)", "atoms_within_3.5_Å_of_the_moving_O_xyz": "O 0.00 0.00 0.00; Zn -1.47 1.00 -1.14; In -0.61 -0.18 2.06; Si 1.58 -1.30 -0.78; In 1.52 1.38 -1.02; O 0.65 -2.55 -0.43; O -1.25 1.89 1.75; O -0.07 1.56 -2.42; Zn -0.54 -2.90 1.07; O 0.52 -1.90 2.45; O -2.13 -1.84 1.83; O 3.01 -1.48 0.06; O 0.89 3.27 -0.14; O -1.09 -1.68 -2.76; O 2.05 -1.54 -2.38", "imaginary_wavenumber_cm⁻¹": 272}, "end": {"trapped_electrons": {"in_a_bond_or_lone_pair_whose_level_is_mixed_with_r²SCAN's_highest_valence_state,_or_lies_under_it": "In with 3 O (and gains 0.67 e), Si with 3 O (and gains 0.74 e)", "closest_of_those_metals": "In–Si at 2.60 Å, against 2.97 in the perfect film"}, "metals_about_the_emptied_site": "In2Si"}, "end_over_the_start_eV": {"r²SCAN": 1.04, "HSE06": 0.95, "DD-PBE0": 0.9, "HISS": 0.76, "HSE06, relaxed": 0.95}, "barrier_eV": {"r²SCAN": 2.45, "HSE06": 2.58, "DD-PBE0": 2.67, "HISS": 2.87, "HSE06, relaxed": 2.57}, "barrier's_range_across_methods": {"eV": 0.42, "percent_of_their_mean": 16}, "zero-point_change_eV": -0.05, "rates": {"100 °C": {"prefactor_THz": 63.0, "log10_of_the_rate_per_second": {"HSE06": -21.1, "DD-PBE0": -22.3, "HISS": -25.0, "HSE06, relaxed": -21.0}, "range_in_decades": 4.0}, "250 °C": {"prefactor_THz": 48.0, "log10_of_the_rate_per_second": {"HSE06": -11.2, "DD-PBE0": -12.1, "HISS": -14.0, "HSE06, relaxed": -11.1}, "range_in_decades": 2.9}, "400 °C": {"prefactor_THz": 43.0, "log10_of_the_rate_per_second": {"HSE06": -5.7, "DD-PBE0": -6.4, "HISS": -7.9, "HSE06, relaxed": -5.6}, "range_in_decades": 2.2}}, "notes": ["At the saddle, in r²SCAN, the highest filled level lies over the conduction edge or within 0.3 eV of it, so in a larger cell the band may take its electrons."]}], "notes": ["The search went on past any minimum in which its electrons stayed on the same two metals, or in the same lone pair of a Sn, Sb or Ge, and counted that as its own site."]}], "note_on_the_runs": "A run of rough relaxations has up to four, with the time of all and the steps of the longest.", "run_times": ["rough r²SCAN relaxations of a search, in our DFT code, 17 runs (144 atoms): 60 to 824 s each on 4 vCPUs (AMD EPYC, AMD EPYC 9755, Intel Xeon).", "rough r²SCAN bands, with their saddles and descents, in our DFT code, 87 runs (144 atoms): 147 to 3,914 s each on 4 vCPUs (AMD EPYC, AMD EPYC 9755, Intel Xeon).", "r²SCAN saddle search and single point, in our DFT code, 5 runs (144 atoms): 211 to 323 s each on 8 vCPUs (AMD EPYC 9755).", "single points in HSE06, DD-PBE0, HISS, with the search for lower states, in our DFT code, 8 runs (144 atoms): 34 to 113 s each on one H100.", "HSE06 saddle search and single point, in our DFT code, 3 runs (144 atoms): 34 to 50 s each on one H100.", "r²SCAN relaxation and single point, in our DFT code, 4 runs (144 atoms): 143 to 323 s each on 8 vCPUs (AMD EPYC 9755, Intel Xeon).", "HSE06 relaxation and single point, in our DFT code, 4 runs (144 atoms): 19 to 25 s each on one H100.", "the whole cell's rough r²SCAN force constants, by finite differences, in our DFT code, 9 runs (144 atoms): 114 to 156 s each on one H100.", "single points in r²SCAN, HSE06, DD-PBE0, HISS, with the search for lower states, in our DFT code, 6 runs (144 atoms): 35 to 46 s each on one H100."]}